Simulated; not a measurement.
{"series": "Solutes and the host's own atoms diffusing along the Σ13 (510)[001] symmetric tilt boundary of Mo (bcc)", "what_changes": "the moving element", "about": "These values are gathered from the members' own records, and the series may have further members that aren't given here. A pair of members is compared in the methods that have both. The methods disagree on it if two put it in opposite orders, each by more than any stated margin, and it's otherwise too close to tell if one is within that margin. Signs are counted likewise. A percentage is null where the mean size is within the margin. Agreement between methods doesn't show that they're right.", "quantities": [{"quantity": "activation energy in the easiest direction, in eV", "methods_and_checks": [{"for": ["H", "B", "C", "N", "O", "F", "Mg", "Al", "Si", "P", "S", "Cl", "Ti", "Ni", "Cu", "Zn", "Nb", "Mo's own atoms", "Ru", "Sn", "Ta", "W", "Re"], "about": "r²SCAN forms and saddles in the DFT code, from a learned potential's search, with the other methods as single points on those structures, scaled to their own lattices. They're at 0 K, with one defect in a small periodic cell. Each activation energy counts from the lowest state in its own cell, so a boundary that binds the mover can have a higher one than the crystal and still carry more. H, B, C, N and O were made to travel only as interstitials. This sort missed its lab check, of activation energies in metals. Differences between guests in one metal were off by 0.41 eV, or 148% of their measured size. Differences between metals' self-diffusion were off by 0.50 eV, or 54% of their measured size. Most guests' measurements are of the triple product, which includes segregation, and were compared with the route's top over the guest in the perfect crystal. The median of three of our higher-energy boundaries stood for a polycrystal. Each was taken in its easiest direction, though a real polycrystal needs the harder ones too."}, {"for": ["Mn"], "about": "r²SCAN forms and saddles in the DFT code, from a learned potential's search, with the other methods as single points on those structures, scaled to their own lattices. They're at 0 K, with one defect in a small periodic cell. Each activation energy counts from the lowest state in its own cell, so a boundary that binds the mover can have a higher one than the crystal and still carry more. H, B, C, N and O were made to travel only as interstitials. This sort missed its lab check, of activation energies in metals. Differences between guests in one metal were off by 0.41 eV, or 148% of their measured size. Differences between metals' self-diffusion were off by 0.50 eV, or 54% of their measured size. Most guests' measurements are of the triple product, which includes segregation, and were compared with the route's top over the guest in the perfect crystal. The median of three of our higher-energy boundaries stood for a polycrystal. Each was taken in its easiest direction, though a real polycrystal needs the harder ones too."}], "agreement": {"margin": 0.05, "PBEsol against r²SCAN": {"on_each_pair's_order": {"agree": 252, "disagree": 0, "too_close_to_tell": 24}, "mean_difference": -0.0446, "mean_absolute_difference_as_percent_of_the_mean_size": 3.3}, "RPBE against r²SCAN": {"on_each_pair's_order": {"agree": 257, "disagree": 0, "too_close_to_tell": 19}, "mean_difference": -0.182, "mean_absolute_difference_as_percent_of_the_mean_size": 8.4}}}, {"quantity": "segregation energy of the lowest state, in eV (negative where it's bound)", "methods_and_checks": [{"for": ["H", "B", "C", "N", "O", "F", "Mg", "Al", "Si", "P", "S", "Cl", "Ti", "Ni", "Cu", "Zn", "Nb", "Ru", "Sn", "Ta", "W", "Re"], "about": "r²SCAN forms and saddles in the DFT code, from a learned potential's search, with the other methods as single points on those structures, scaled to their own lattices. They're at 0 K, with one defect in a small periodic cell. Each activation energy counts from the lowest state in its own cell, so a boundary that binds the mover can have a higher one than the crystal and still carry more. H, B, C, N and O were made to travel only as interstitials. This sort missed its lab check, of activation energies in metals. Differences between guests in one metal were off by 0.41 eV, or 148% of their measured size. Differences between metals' self-diffusion were off by 0.50 eV, or 54% of their measured size. Most guests' measurements are of the triple product, which includes segregation, and were compared with the route's top over the guest in the perfect crystal. The median of three of our higher-energy boundaries stood for a polycrystal. Each was taken in its easiest direction, though a real polycrystal needs the harder ones too."}, {"for": ["Mn"], "about": "r²SCAN forms and saddles in the DFT code, from a learned potential's search, with the other methods as single points on those structures, scaled to their own lattices. They're at 0 K, with one defect in a small periodic cell. Each activation energy counts from the lowest state in its own cell, so a boundary that binds the mover can have a higher one than the crystal and still carry more. H, B, C, N and O were made to travel only as interstitials. This sort missed its lab check, of activation energies in metals. Differences between guests in one metal were off by 0.41 eV, or 148% of their measured size. Differences between metals' self-diffusion were off by 0.50 eV, or 54% of their measured size. Most guests' measurements are of the triple product, which includes segregation, and were compared with the route's top over the guest in the perfect crystal. The median of three of our higher-energy boundaries stood for a polycrystal. Each was taken in its easiest direction, though a real polycrystal needs the harder ones too."}], "agreement": {"margin": 0.05, "PBEsol against r²SCAN": {"on_each_pair's_order": {"agree": 240, "disagree": 2, "too_close_to_tell": 11}, "mean_difference": 0.0535, "mean_absolute_difference_as_percent_of_the_mean_size": 6.2}, "RPBE against r²SCAN": {"on_each_pair's_order": {"agree": 238, "disagree": 0, "too_close_to_tell": 15}, "mean_difference": 0.118, "mean_absolute_difference_as_percent_of_the_mean_size": 9.3}}}, {"quantity": "activation energy in the easiest direction less the perfect crystal's, in eV"}, {"quantity": "activation energy of that mover's dilute flux in the easiest direction less the perfect crystal's, in eV (with the segregation energy counted)"}]}